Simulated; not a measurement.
{"formula": "Y4Mn7Ge6", "space_group": "Im-3m", "property": "Bader charges", "method": {"name": "r²SCAN, with Bader's analysis of the density", "program": "our DFT code", "known_error": "In our tests on over 100 crystals, our DFT code's and VASP's mean charges of an element differed by 0.01 e in the median, and by about 0.3 e at most, in perchlorates, where our DFT code's match a calculation with all the electrons."}, "notes": ["Sites are numbered by element in the order of the structure's list, and are given only where an element's atoms differ by 0.05 e or more.", "A Bader charge is not an oxidation state: in a salt it's usually smaller, and in an alloy it also counts how the atoms share the space.", "Our own script averages the atoms' charges, and gives any maximum of the density on a bond between two like atoms of a non-metal or metalloid to those atoms.", "Electrons between the atoms, as in an electride, count as an atom's unless the density has a maximum there.", "The remaining notes are on the crystal's structure and ground state.", "r²SCAN can give a metal moments that are too large, or that the real one lacks, and can choose the wrong order.", "r²SCAN's large moments on Mn made several metals' volumes over 5% too large in our tests."], "values": {"mean_charges_e": {"Y": 1.57, "Mn": 0.15, "Ge": -1.22}, "charges_of_unlike_sites_e": {"Mn1": 0.55, "Mn2": 0.08}, "mean_basin_volumes_Å3": {"Y": 15.3, "Mn": 15.5, "Ge": 23.4}}, "structure": {"cell": {"a": 8.529}, "sites": [["Y", "8c", 0.25, 0.25, 0.25], ["Mn", "2a", 0, 0, 0], ["Mn", "12d", 0.25, 0, 0.5], ["Ge", "12e", 0.3129, 0, 0]], "relaxed_in": "r²SCAN", "starting_structure": "a guess, made by putting other elements into a known structure and scaling its cell"}, "ground_state": {"method": "r²SCAN", "program": "our DFT code", "energy_above_hull_meV_per_atom": 118, "magnetic_order": "antiferromagnetic"}, "run_times": {"this_property": ["Our DFT code, r²SCAN single point with Bader charges (34 atoms, 256 k-points, spin-polarised): 90 s on 16 vCPUs (Intel Xeon)."]}}